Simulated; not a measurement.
{"series": "Al clusters on θ-TaN(0001), with a full layer of NH in the places of the next N", "what_changes": "the number of atoms", "about": "These values are gathered from the members' own records, and the series may have further members that aren't given here. A pair of members is compared in the methods that have both. The methods disagree on it if two put it in opposite orders, each by more than any stated margin, and it's otherwise too close to tell if one is within that margin. Signs are counted likewise. A percentage is null where the mean size is within the margin. Agreement between methods doesn't show that they're right.", "quantities": [{"quantity": "heaped less flat, for the whole cluster (positive if flat is lower), in eV", "methods_and_checks": ["Slab DFT in our DFT code, on the lowest flat and heaped clusters that a search with learned potentials and DFT found. Each semilocal method relaxed those, and any hybrid's or VASP's values are single points. A positive binding is a gain. One that breaks or much stretches a bond of the slab counts as reacted, and is used only where no other was found, or where most clusters react. A cluster is heaped if an atom sits on top of others, or stands over 1.2 Å above one and clearly further from the slab, so an upright one counts. Any other is called flat, and can be tilted, puckered or even three-dimensional. Either may be a saddle. This method missed our own marks against measurements. In r²SCAN+rVV10, dimers' binding on metals had a median error of 47% (0.09 eV; always guessing the measured median gives 34%), too strong in 6 of 14, with the right sign in 10 of 11 changes over 0.1 eV. Lone atoms' binding, nearly all on metals, had a median error of 26% (0.53 eV; always guessing the measured median gives 15%), too strong in 21 of 26, with the right sign in 48 of 62 changes over 0.1 eV. Whether the flat cluster of six is the lower gave the observed wetting in 50 of 59 pairs, and wrongly said 'wets' in 9 and 'does not wet' in 0, while guessing that metals alone are wetted gets 50. No nitride, silica or passivated face was among these. The search can miss a form's lowest cluster, and the slab, its mesh or a sheet's cell can be too small. A search of twice the effort from another seed, on 25 random pairs whose surface mostly stays intact, ended over 0.1 eV lower for 8 of 129 structures and as much higher for 1 (by at most 1.2 eV, or 11% of that one's binding against free atoms). It found 6 forms that the first hadn't, and missed 3. With a denser mesh (and a metal one layer thicker) or a wider sheet, the binding per atom of 12 clusters of four against free atoms moved by at most 0.09 eV (2%). Heaped less flat moved by at most 0.11 eV (10% of its mean size), but for one case whose new search missed the lowest heap, by 2.0 eV."], "members": [{"member": "2 atoms", "note": "Its own record lists doubts.", "PBEsol": 1.3, "r²SCAN+rVV10": 1.51, "RPBE": 0.67}, {"member": "3 atoms", "note": "A reacted structure lies 1.9 eV lower in PBEsol. Its own record lists doubts.", "PBEsol": -0.1, "r²SCAN+rVV10": 0.04, "RPBE": -0.49}, {"member": "4 atoms", "note": "A reacted structure lies 2.2 eV lower in PBEsol. Its own record lists doubts.", "PBEsol": -0.7, "r²SCAN+rVV10": -0.91, "RPBE": -1.15}, {"member": "5 atoms", "note": "Its flat form's atoms differ in height by 0.9 Å, so that form isn't a level layer. A reacted structure lies 1.8 eV lower in PBEsol. Its own record lists doubts.", "PBEsol": -2.16, "r²SCAN+rVV10": -2.3, "RPBE": -2.67}, {"member": "6 atoms", "note": "A reacted structure lies 2.9 eV lower in PBEsol. Its own record lists doubts.", "PBEsol": -2.88, "r²SCAN+rVV10": -3.66, "RPBE": -3.81}], "agreement": {"margin": 0.05, "all methods": {"on_each_member's_sign": {"agree": 4, "disagree": 0, "too_close_to_tell": 1}, "on_each_pair's_order": {"agree": 10, "disagree": 0}}, "r²SCAN+rVV10 against PBEsol": {"on_each_member's_sign": {"agree": 4, "disagree": 0, "too_close_to_tell": 1}, "on_each_pair's_order": {"agree": 10, "disagree": 0}, "mean_difference": -0.156, "mean_absolute_difference_as_percent_of_the_mean_size": 20.7, "mean_absolute_difference_in_changes_between_members_as_percent_of_their_mean_size": 22.4}, "RPBE against PBEsol": {"on_each_member's_sign": {"agree": 5, "disagree": 0}, "on_each_pair's_order": {"agree": 10, "disagree": 0}, "mean_difference": -0.582, "mean_absolute_difference_as_percent_of_the_mean_size": 40.8, "mean_absolute_difference_in_changes_between_members_as_percent_of_their_mean_size": 12.1}}}, {"quantity": "binding of the last atom, against a lone adatom, in eV", "methods_and_checks": ["Slab DFT in our DFT code, on the lowest flat and heaped clusters that a search with learned potentials and DFT found. Each semilocal method relaxed those, and any hybrid's or VASP's values are single points. A positive binding is a gain. One that breaks or much stretches a bond of the slab counts as reacted, and is used only where no other was found, or where most clusters react. A cluster is heaped if an atom sits on top of others, or stands over 1.2 Å above one and clearly further from the slab, so an upright one counts. Any other is called flat, and can be tilted, puckered or even three-dimensional. Either may be a saddle. This method missed our own marks against measurements. In r²SCAN+rVV10, dimers' binding on metals had a median error of 47% (0.09 eV; always guessing the measured median gives 34%), too strong in 6 of 14, with the right sign in 10 of 11 changes over 0.1 eV. Lone atoms' binding, nearly all on metals, had a median error of 26% (0.53 eV; always guessing the measured median gives 15%), too strong in 21 of 26, with the right sign in 48 of 62 changes over 0.1 eV. Whether the flat cluster of six is the lower gave the observed wetting in 50 of 59 pairs, and wrongly said 'wets' in 9 and 'does not wet' in 0, while guessing that metals alone are wetted gets 50. No nitride, silica or passivated face was among these. The search can miss a form's lowest cluster, and the slab, its mesh or a sheet's cell can be too small. A search of twice the effort from another seed, on 25 random pairs whose surface mostly stays intact, ended over 0.1 eV lower for 8 of 129 structures and as much higher for 1 (by at most 1.2 eV, or 11% of that one's binding against free atoms). It found 6 forms that the first hadn't, and missed 3. With a denser mesh (and a metal one layer thicker) or a wider sheet, the binding per atom of 12 clusters of four against free atoms moved by at most 0.09 eV (2%). Heaped less flat moved by at most 0.11 eV (10% of its mean size), but for one case whose new search missed the lowest heap, by 2.0 eV."], "members": [{"member": "2 atoms", "note": "Its own record lists doubts.", "PBEsol": -0.61, "RPBE": -0.67}, {"member": "3 atoms", "note": "A reacted structure lies 1.9 eV lower in PBEsol. Its own record lists doubts.", "PBEsol": -0.81, "r²SCAN+rVV10": -1.13, "RPBE": -0.41}, {"member": "4 atoms", "note": "A reacted structure lies 2.2 eV lower in PBEsol. Its own record lists doubts.", "PBEsol": -0.57, "RPBE": -0.54}, {"member": "5 atoms", "note": "Its flat form's atoms differ in height by 0.9 Å, so that form isn't a level layer. A reacted structure lies 1.8 eV lower in PBEsol. Its own record lists doubts.", "PBEsol": -0.36, "RPBE": -0.13}, {"member": "6 atoms", "note": "A reacted structure lies 2.9 eV lower in PBEsol. Its own record lists doubts.", "PBEsol": -0.74, "r²SCAN+rVV10": -0.86, "RPBE": -0.57}]}, {"quantity": "energy per atom over the bulk metal, in eV", "methods_and_checks": ["Slab DFT in our DFT code, on the lowest flat and heaped clusters that a search with learned potentials and DFT found. Each semilocal method relaxed those, and any hybrid's or VASP's values are single points. A positive binding is a gain. One that breaks or much stretches a bond of the slab counts as reacted, and is used only where no other was found, or where most clusters react. A cluster is heaped if an atom sits on top of others, or stands over 1.2 Å above one and clearly further from the slab, so an upright one counts. Any other is called flat, and can be tilted, puckered or even three-dimensional. Either may be a saddle. This method missed our own marks against measurements. In r²SCAN+rVV10, dimers' binding on metals had a median error of 47% (0.09 eV; always guessing the measured median gives 34%), too strong in 6 of 14, with the right sign in 10 of 11 changes over 0.1 eV. Lone atoms' binding, nearly all on metals, had a median error of 26% (0.53 eV; always guessing the measured median gives 15%), too strong in 21 of 26, with the right sign in 48 of 62 changes over 0.1 eV. Whether the flat cluster of six is the lower gave the observed wetting in 50 of 59 pairs, and wrongly said 'wets' in 9 and 'does not wet' in 0, while guessing that metals alone are wetted gets 50. No nitride, silica or passivated face was among these. The search can miss a form's lowest cluster, and the slab, its mesh or a sheet's cell can be too small. A search of twice the effort from another seed, on 25 random pairs whose surface mostly stays intact, ended over 0.1 eV lower for 8 of 129 structures and as much higher for 1 (by at most 1.2 eV, or 11% of that one's binding against free atoms). It found 6 forms that the first hadn't, and missed 3. With a denser mesh (and a metal one layer thicker) or a wider sheet, the binding per atom of 12 clusters of four against free atoms moved by at most 0.09 eV (2%). Heaped less flat moved by at most 0.11 eV (10% of its mean size), but for one case whose new search missed the lowest heap, by 2.0 eV."], "members": [{"member": "2 atoms", "note": "Its own record lists doubts.", "PBEsol": 0.33, "r²SCAN+rVV10": 0.09, "RPBE": 0.53}, {"member": "3 atoms", "note": "A reacted structure lies 1.9 eV lower in PBEsol. Its own record lists doubts.", "PBEsol": 0.5, "r²SCAN+rVV10": 0.35}, {"member": "4 atoms", "note": "A reacted structure lies 2.2 eV lower in PBEsol. Its own record lists doubts.", "PBEsol": 0.52, "r²SCAN+rVV10": 0.33, "RPBE": 0.6}, {"member": "5 atoms", "note": "Its flat form's atoms differ in height by 0.9 Å, so that form isn't a level layer. A reacted structure lies 1.8 eV lower in PBEsol. Its own record lists doubts.", "PBEsol": 0.5, "r²SCAN+rVV10": 0.36}, {"member": "6 atoms", "note": "A reacted structure lies 2.9 eV lower in PBEsol. Its own record lists doubts.", "PBEsol": 0.54, "r²SCAN+rVV10": 0.4, "RPBE": 0.58}]}]}